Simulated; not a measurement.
{"material": "Pm-3m CuAu₃(110) on Pbam Bi₂Al₄O₉(010)", "family": "metals on semiconductors and insulators", "design": {"substrate": "Bi2Al4O9", "film": "CuAu3", "fit": 1}, "method": "One abrupt interface between two stoichiometric slabs in vacuum, at 0 K, with the film strained to the substrate. Indices are on the axes of each space group's standard setting. Each crystal was relaxed beforehand in r²SCAN+rVV10 in VASP. The learned potential PET-MAD ranked its faces and endings, and with D3 chose the arrangement, and but for magnetic metals and some other magnets set the film's thinning and inner displacements and each slab's far face, which DFT holds as they are. r²SCAN+rVV10 in our DFT code (PAW, 480 eV, dipole correction) relaxed up to 6 Å on each side of the interface, and the same atoms of each slab alone, for up to three pairs of endings. The values are those of the pair with the highest work of separation less the cost of its two cuts, which is the potential's less what the bare slabs gain in DFT. Band edges are those of the unstrained bulk crystals in HSE06, plus any spin–orbit shift from r²SCAN in VASP, lined up by the atoms' potentials in each slab's middle, and followed to the interface along any field there.", "check_against_measurements": {"summary": "The barriers were compared with published measurements on 249 pairs, whatever face was measured and with a pair's two barriers related by its measured gap, and were 0.45 eV off for electrons and 0.53 for holes (root mean square), with the largest misses on wide gaps. Their differences between two substrates under one metal beat predicting none, though for electrons only narrowly without the gaps of over 5 eV, but those between two metals on one substrate didn't: they were 0.44 eV off against 0.38, though 70% of those measured at 0.2 eV or more had the right sign. The works were compared with those of 62 pairs, mostly from liquid drops on ceramics or glass and then raised by 28% (the median by which the solid metals' calculated surface energies exceed their liquids' measured surface tensions), and were 0.76 J/m² too high on average, most of all on nitrides, SiC and diamond, and their differences were worse than predicting none (1.04 against 0.54 J/m²). The dipole is unchecked. Where two metals' barriers were calculated to differ by 0.65 eV or more, the measured difference was typically a third of that, so a ranking of metals is the calculation's, and may not hold in real contacts. The 25 electron barriers that were calculated at 0.6 eV or less, with 1.5 eV or more for holes, were 0.5 eV too low on average. About a fifth of the library was added after this comparison: most of its magnets, ordered alloys and semimetals, every crystal of over 24 atoms, and those with Pr, Nd or a noble gas. Eleven electron barriers with those metals, seven of them Cr's, were then 0.77 eV off, or 0.43 without Cr on BN, which was 2.2 eV too low. Three more were stopped unfinished.", "properties": {"electron barrier": {"bar": "missed, with an error in a change of substrate of 0.63 eV, against a bar of 0.40 and 1.31 for predicting no change", "least_change_taken_as_resolved": "0.65 eV"}, "hole barrier": {"bar": "missed, with an error in a change of substrate of 0.80 eV, against a bar of 0.40 and 1.71 for predicting no change", "least_change_taken_as_resolved": "0.8 eV"}}, "failed": {"a barrier's change between two metals on one substrate": "an error of 0.44 eV, against a bar of 0.40 and 0.38 for predicting no change", "work of separation": "an error in a change of 1.04 J/m², against a bar of 0.45 and 0.54 for predicting no change"}}, "known_limit": "Against measurements of liquid metals on crystals with a gap, this method's works of separation did worse than predicting no change. They are those of ideal, clean faces, and can be many times the measured ones, above all on diamond, SiC and nitrides.", "warnings": ["Only those faces of Bi₂Al₄O₉ that have small cells were tried, so it may have one of lower energy.", "Nothing tests how far the two crystals would react in time, or whether this interface could be grown. Other faces, endings or oxygen contents can give very different values."], "substrate": {"formula": "Bi2Al4O9", "space_group": "Pbam", "lattice_lengths_A": [7.695, 8.102, 5.677], "face": "(010)", "cells_in_the_ending": 1, "outer_planes_before_relaxing": "Bi, O₂ at 0.3 Å, Al at 1.4 Å, O₂ at 2.1 Å", "on_the_relaxed_bare_face": "each element's outermost atom lies at a depth of 0.0 Å for Bi, 0.3 Å for O and 1.5 Å for Al", "hse06_gap_eV": 3.86, "r2scan_rvv10_gap_without_spin_orbit_coupling_eV": 3.17, "spin_orbit_coupling_included": true, "bare_ionisation_energy_eV": 6.43, "bare_electron_affinity_eV": 2.57}, "film": {"formula": "CuAu3", "space_group": "Pm-3m", "lattice_lengths_A": [3.999, 3.999, 3.999], "face": "(110)", "cells_in_the_ending": 1, "outer_planes_before_relaxing": "CuAu, Au₂ at 1.4 Å, CuAu at 2.8 Å", "on_the_relaxed_bare_face": "each element's outermost atom lies at a depth of 0.0 Å for Au and 0.2 Å for Cu", "note": "The lattice lengths are the unstrained crystal's, and the bare levels the strained film's.", "bare_work_function_eV": 4.75}, "fit": "2 cells of CuAu₃(110) on 1 of Bi₂Al₄O₉(010), with [1-10] along [001], in 43.7 Å² and 115 atoms; the film is strained by +0.4% and −3.8% in the plane and +3.0% along its normal", "values": {"electron_barrier_eV": 0.95, "hole_barrier_eV": 2.91, "work_of_separation_J_per_m2": 0.57, "shortest_distance_across_A": 2.02, "interface_dipole_eV": 1.23}, "standard_errors": {}, "definitions": {"electron_barrier_eV": "The substrate's conduction edge less the Fermi level.", "hole_barrier_eV": "The Fermi level less the substrate's valence edge.", "work_of_separation_J_per_m2": "The energy to part the interface into two relaxed slabs, with the film still strained.", "shortest_distance_across_A": "The shortest distance between an atom of the substrate and one of the film.", "interface_dipole_eV": "How far joining raises the film's levels against the substrate's, from where a common vacuum level puts them."}, "search": ["the learned potential PET-MAD, with D3's dispersion, relaxed 30 placings of 3 pairs of endings, and has a work of separation of 0.72 J/m² for this one", "Bi₂Al₄O₉ ends, before relaxing and in one cell of its face, in Bi, O₂ at 0.3 Å, Al at 1.4 Å, O₂ at 2.1 Å", "CuAu₃ ends, before relaxing and in one cell of its face, in CuAu, Au₂ at 1.4 Å, CuAu at 2.8 Å"], "other_endings": ["in the same DFT with CuAu₃ ending in Au, CuAu at 1.4 Å, Au₂ at 2.8 Å (the cut goes through a plane of Au₂, and leaves it partly filled, with Au), which ranks 0.05 J/m² behind: electron barrier 1.26 eV, hole barrier 2.60 eV, dipole +1.10 eV and work of separation 0.63 J/m², with a bare work function of 4.93 eV for CuAu₃ and Au–O nearest across (its joined cell's furthest atom, of O, moved 0.87 Å)", "in the same DFT with CuAu₃ ending in Au₂, CuAu at 1.4 Å, Au₂ at 2.8 Å, which ranks 0.08 J/m² behind: electron barrier 1.53 eV, hole barrier 2.33 eV, dipole +1.05 eV and work of separation 0.50 J/m², with a bare work function of 5.15 eV for CuAu₃ and Au–O nearest across (its joined cell's furthest atom, of O, moved 1.08 Å)"], "bonding": "shortest distance across 2.02 Å (Cu–O, the film's atom first); contacts within 1.17 times their covalent radii and 0.7 Å of both atoms' shortest: Cu–O 2.3 per nm² at 2.02 Å, Au–Bi 6.9 per nm² at 2.99–3.13 Å, Cu–Bi 2.3 per nm² at 3.10 Å", "structure": {"cell_A": [[5.677, 0.0, 0.0], [0.0, 7.695, 0.0], [0.0, 0.0, 50.4]], "symbols": "Bi O O Al O O Al Al O O O Al Bi O O O O Bi Al O O Al Al O O O Al Bi O O O O Bi Al O O Al Al O O O Al Bi O O O O Bi Al O O Al Al O O O Al Bi O O O O Bi Al O O Al Al O O O Al O O Bi Au Au Cu Au Au Au Cu Au Au Au Cu Au Au Au Cu Au Au Au Cu Au Au Au Cu Au Au Au Cu Au Au Au Cu Au Au Au Cu Au Au Au Cu Au", "substrate_atoms": 75, "positions_from_the_learned_potential_A": [[5.57, 1.95, 7.12], [1.67, 2.85, 7.37], [4.44, 3.17, 8.29], [2.82, 2.62, 8.65], [2.89, 0.83, 8.94], [0.07, 0.73, 8.88], [4.26, 7.64, 9.81], [1.49, 7.62, 9.81], [2.35, 3.44, 10.12], [0.03, 6.53, 10.27], [2.86, 6.43, 10.18], [2.77, 4.88, 11.02], [0.13, 2.69, 11.01], [1.45, 0.92, 11.36], [4.27, 0.93, 11.35], [4.23, 4.78, 12.05], [1.39, 4.86, 12.14], [5.62, 6.42, 12.41], [2.87, 1.15, 12.44], [2.83, 2.78, 13.06], [0.0, 2.75, 13.2], [1.48, 3.85, 13.75], [4.2, 3.85, 13.75], [2.84, 0.0, 13.75], [0.0, 4.95, 14.3], [2.84, 4.91, 14.46], [2.84, 6.55, 15.06], [0.0, 1.28, 15.09], [1.42, 2.87, 15.42], [4.26, 2.87, 15.42], [4.26, 6.72, 16.13], [1.42, 6.72, 16.13], [0.0, 5.13, 16.46], [2.84, 2.7, 16.49], [2.84, 1.06, 17.1], [0.0, 1.1, 17.25], [4.2, 0.0, 17.8], [1.48, 0.0, 17.8], [2.84, 3.85, 17.8], [0.0, 6.59, 18.36], [2.84, 6.64, 18.51], [2.84, 4.99, 19.11], [0.0, 2.56, 19.14], [1.42, 0.97, 19.47], [4.26, 0.97, 19.47], [4.26, 4.82, 20.18], [1.42, 4.82, 20.18], [0.0, 6.41, 20.51], [2.84, 1.14, 20.54], [2.84, 2.79, 21.15], [0.0, 2.75, 21.3], [1.48, 3.85, 21.85], [4.2, 3.85, 21.85], [2.84, 0.0, 21.85], [5.67, 4.93, 22.45], [2.84, 4.9, 22.55], [2.83, 6.53, 23.14], [0.02, 1.31, 23.19], [1.43, 2.9, 23.55], [4.27, 2.88, 23.53], [4.23, 6.71, 24.23], [1.43, 6.69, 24.24], [5.63, 5.02, 24.58], [2.86, 2.8, 24.63], [2.83, 1.19, 25.38], [5.68, 1.13, 25.36], [4.21, 0.02, 25.76], [1.45, 0.0, 25.76], [2.99, 4.16, 25.69], [5.65, 6.79, 26.56], [2.84, 6.83, 26.71], [2.84, 5.07, 27.15], [4.14, 4.71, 28.32], [1.36, 4.74, 28.04], [5.63, 6.16, 28.61], [3.08, 5.82, 43.27], [0.11, 5.82, 43.28], [4.43, 3.9, 41.93], [1.59, 3.89, 41.92], [0.17, 5.82, 40.4], [2.99, 5.82, 40.39], [1.58, 3.9, 38.95], [4.42, 3.89, 38.97], [3.0, 5.82, 37.5], [0.16, 5.82, 37.5], [4.42, 3.89, 36.04], [1.58, 3.89, 36.04], [0.16, 5.81, 34.61], [3.0, 5.82, 34.59], [1.57, 3.88, 33.1], [4.43, 3.89, 33.15], [3.01, 5.71, 31.63], [0.18, 5.76, 31.69], [4.28, 3.82, 30.13], [1.51, 3.8, 30.13], [3.08, 1.97, 43.27], [0.11, 1.97, 43.28], [4.43, 0.05, 41.93], [1.59, 0.05, 41.92], [0.17, 1.97, 40.4], [2.99, 1.97, 40.39], [1.58, 0.05, 38.95], [4.42, 0.05, 38.97], [3.0, 1.97, 37.5], [0.16, 1.97, 37.5], [4.42, 0.05, 36.04], [1.58, 0.05, 36.04], [0.17, 1.98, 34.59], [3.0, 1.97, 34.59], [1.58, 0.05, 33.18], [4.42, 0.06, 33.18], [2.99, 2.08, 31.64], [0.11, 2.01, 31.57], [4.35, 0.06, 30.57], [1.69, 0.06, 30.42]], "relaxed_positions_A": [[5.57, 1.95, 7.12], [1.67, 2.85, 7.37], [4.44, 3.17, 8.29], [2.82, 2.62, 8.65], [2.89, 0.83, 8.94], [0.07, 0.73, 8.88], [4.26, 7.64, 9.81], [1.49, 7.62, 9.81], [2.35, 3.44, 10.12], [0.03, 6.53, 10.27], [2.86, 6.43, 10.18], [2.77, 4.88, 11.02], [0.13, 2.69, 11.01], [1.45, 0.92, 11.36], [4.27, 0.93, 11.35], [4.23, 4.78, 12.05], [1.39, 4.86, 12.14], [5.62, 6.42, 12.41], [2.87, 1.15, 12.44], [2.83, 2.78, 13.06], [0.0, 2.75, 13.2], [1.48, 3.85, 13.75], [4.2, 3.85, 13.75], [2.84, 0.0, 13.75], [0.0, 4.95, 14.3], [2.84, 4.91, 14.46], [2.84, 6.55, 15.06], [0.0, 1.28, 15.09], [1.42, 2.87, 15.42], [4.26, 2.87, 15.42], [4.26, 6.72, 16.13], [1.42, 6.72, 16.13], [0.0, 5.13, 16.46], [2.84, 2.7, 16.49], [2.84, 1.06, 17.1], [0.0, 1.1, 17.25], [4.2, 0.0, 17.8], [1.48, 0.0, 17.8], [2.84, 3.85, 17.8], [0.0, 6.59, 18.36], [2.84, 6.64, 18.51], [2.84, 4.99, 19.11], [0.0, 2.56, 19.14], [1.42, 0.97, 19.47], [4.26, 0.97, 19.47], [4.26, 4.82, 20.18], [1.42, 4.82, 20.18], [0.0, 6.41, 20.51], [2.84, 1.14, 20.54], [2.84, 2.79, 21.15], [0.0, 2.75, 21.3], [1.48, 3.85, 21.85], [4.2, 3.85, 21.85], [2.84, 0.0, 21.85], [5.66, 4.94, 22.45], [2.84, 4.9, 22.54], [2.81, 6.53, 23.14], [0.06, 1.31, 23.23], [1.45, 2.91, 23.57], [4.28, 2.85, 23.49], [4.23, 6.75, 24.21], [1.42, 6.73, 24.23], [5.57, 5.04, 24.61], [2.9, 2.81, 24.62], [2.82, 1.21, 25.4], [5.66, 1.15, 25.39], [4.2, 0.03, 25.77], [1.43, 0.0, 25.77], [3.24, 4.2, 25.62], [5.62, 6.76, 26.52], [2.82, 6.82, 26.69], [2.88, 5.05, 27.11], [4.08, 4.76, 28.38], [1.32, 4.57, 27.73], [5.76, 6.01, 28.57], [3.01, 5.89, 43.29], [0.04, 5.88, 43.29], [4.36, 3.96, 41.94], [1.52, 3.96, 41.94], [0.11, 5.88, 40.41], [2.92, 5.88, 40.4], [1.52, 3.96, 38.96], [4.36, 3.96, 38.98], [2.94, 5.88, 37.52], [0.1, 5.88, 37.52], [4.36, 3.96, 36.06], [1.52, 3.96, 36.06], [0.09, 5.87, 34.62], [2.92, 5.88, 34.6], [1.49, 3.97, 33.09], [4.35, 3.97, 33.13], [2.92, 5.85, 31.64], [0.08, 5.89, 31.71], [4.19, 3.93, 30.22], [1.44, 3.94, 30.26], [3.01, 2.04, 43.29], [0.04, 2.04, 43.29], [4.36, 0.11, 41.94], [1.52, 0.11, 41.94], [0.11, 2.04, 40.41], [2.92, 2.04, 40.4], [1.52, 0.12, 38.96], [4.36, 0.11, 38.98], [2.94, 2.04, 37.52], [0.1, 2.04, 37.52], [4.36, 0.11, 36.06], [1.52, 0.11, 36.06], [0.11, 2.06, 34.58], [2.93, 2.05, 34.6], [1.5, 0.13, 33.17], [4.35, 0.12, 33.2], [2.9, 2.12, 31.68], [0.02, 2.07, 31.6], [4.26, 0.15, 30.56], [1.56, 0.18, 30.39]], "largest_force_eV_per_A": 0.063}, "run_times": ["structure search with the learned potential PET-MAD and D3 (115 atoms): 361 s on 16 vCPUs (AMD EPYC).", "r²SCAN+rVV10 potentials and edges of a bulk crystal in our DFT code (30 atoms): 7 s on 16 vCPUs (AMD EPYC).", "HSE06 band edges of a bulk crystal in our DFT code (30 atoms): 16 s on 60 vCPUs (AMD EPYC).", "r²SCAN+rVV10 relaxation of a slab in our DFT code, 8 runs (40 to 115 atoms): 33 to 1,859 s each on 16 vCPUs (AMD EPYC, Intel Xeon).", "r²SCAN+rVV10 single point of a slab in our DFT code, 7 runs (40 to 115 atoms): 44 to 321 s each on 16 vCPUs (AMD EPYC)."]}